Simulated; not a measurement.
{"formula": "YZnAl", "space_group": "Pnma", "property": "magnetic ground state among collinear orders", "method": {"name": "r²SCAN", "program": "dft", "known_error": "On metals with no moment on V to Ni or in an f shell in our tests, it told rightly whether a magnet has a net moment or is an antiferromagnet in 4 of 7, gave moments to 7 of 18 that have no magnetic order, and made weak magnets' moments several times too large. Its competing phases and elements may have used any of our builds. Put on one zero, their energies agreed within 0.13 meV per atom in nine of ten, but about one magnetic run in fifty ended in another state."}, "notes": ["The moments are spins alone, and a site's is that within a sphere whose radius is about 0.4 of its atom's shortest bond.", "The polarisation is averaged over about 0.1 eV."], "caution": "Some of these results are doubtful; see the notes after them.", "values": {"magnetic_order": "ferromagnetic", "kind_of_order_is_decided_in_this_method": true, "net_moment_μB_per_formula_unit": 0.3, "magnetisation_T": 0.057, "site_moments_μB": {"Y": 0.11}, "spin_polarisation_at_fermi_level_percent": 21, "list_of_orders": [{"order": "parallel spins", "energy_meV_per_magnetic_atom": 0}, {"order": "no moments", "energy_meV_per_magnetic_atom": 9.1}]}, "structure": {"cell": {"a": 7.199, "b": 4.449, "c": 7.647}, "sites": [["Y", "4c", 0.0032, 0.25, 0.2185], ["Zn", "4c", 0.2949, 0.25, 0.9155], ["Al", "4c", 0.2078, 0.25, 0.5865]], "relaxed_in": "r²SCAN", "starting_structure": "a guess, made by putting other elements into another crystal's structure, and relaxing or resizing it with learned potentials"}, "ground_state": {"method": "r²SCAN", "program": "dft", "energy_above_hull_meV_per_atom": 0}, "notes_on_the_results": {"notes": ["By their coarse meshes of k-points, the list's energies can be several meV off.", "DFT often gives a metal weak moments that the real one lacks, so this one's may not be real.", "This is the lowest state found from seven collinear starts. The list's distances and energies, per Y, are from rougher runs with fewer k-points, on the structure relaxed from parallel spins. With the two compared states relaxed and with the full k-points, the best other state lies 10.2 meV per Y higher."]}}